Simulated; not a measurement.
{"material": "I4₁/amd TiO₂(112) on P4/nmm BiOF(001)", "family": "junctions of semiconductors and insulators", "design": {"substrate": "BiOF", "film": "TiO2 I4_1/amd", "fit": 1}, "method": "One abrupt interface between two stoichiometric slabs in vacuum, at 0 K, with the film strained to the substrate. Indices are on the axes of each space group's standard setting. Each crystal was relaxed beforehand in r²SCAN+rVV10 in VASP. The learned potential PET-MAD ranked its faces and endings, and with D3 chose the arrangement, and but for magnetic metals and some other magnets set the film's thinning and inner displacements and each slab's far face, which DFT holds as they are. r²SCAN+rVV10 in our DFT code (PAW, 480 eV, dipole correction) relaxed up to 6 Å on each side of the interface, and the same atoms of each slab alone, for up to three pairs of endings. The values are those of the pair with the highest work of separation less the cost of its two cuts, which is the potential's less what the bare slabs gain in DFT. Band edges are those of the unstrained bulk crystals in HSE06, plus any spin–orbit shift, lined up by the atoms' potentials in each slab's middle, and followed to the interface along any field there. The spin–orbit shifts of BiOF are HSE06's own, on that build. They're how far the whole zone's edges move, against the mean potential, when the coupling is turned on.", "check_against_measurements": {"summary": "The valence offsets were compared with published measurements on 103 pairs, whatever face was measured, and the conduction offsets on 40, many of them derived from measured gaps. They were 0.91 and 0.93 eV off (root mean square). Half of the valence offsets were within 0.38 eV, but 19 missed by over 1 eV, and the worst by 3.9 eV. Sorted afterwards, those with a face that is said to be made neutral by a partly filled plane, or with a warning of a field, did no better than predicting no change, and those with a gap of over 6 eV were about 1.2 eV off. The work and the dipole are unchecked. About a fifth of the library was added after this comparison: most of its magnets, ordered alloys and semimetals, every crystal of over 24 atoms, and those with Pr, Nd or a noble gas.", "properties": {"valence offset": {"bar": "missed, with a mean error in a change of 0.92 eV, against a bar of 0.35 and 1.76 for predicting no change", "least_change_taken_as_resolved": "0.95 eV"}, "conduction offset": {"bar": "missed, with a mean error in a change of 0.70 eV, against a bar of 0.35 and 1.42 for predicting no change", "least_change_taken_as_resolved": "0.95 eV"}}}, "known_limit": "Our DFT code often warns that a k-mesh, which is shifted off Γ, lacks the crystal's symmetry. For 107 bulk crystals with that warning, the HSE06 gaps were within 0.1 eV of VASP's. Its effect on the slabs is untested.", "warnings": ["Nothing tests how far the two crystals would react in time, or whether this interface could be grown. Other faces, endings or oxygen contents can give very different values."], "caution": "Some of these results are doubtful; see the notes after them.", "substrate": {"formula": "BiOF", "space_group": "P4/nmm", "lattice_lengths_A": [3.729, 3.729, 6.179], "face": "(001)", "cells_in_the_ending": 1, "outer_planes_before_relaxing": "F, Bi at 0.8 Å, O₂ at 2.1 Å", "on_the_relaxed_bare_face": "each element's outermost atom lies at a depth of 0.0 Å for F, 0.8 Å for Bi and 2.1 Å for O", "hse06_gap_eV": 4.09, "r2scan_rvv10_gap_without_spin_orbit_coupling_eV": 3.78, "spin_orbit_coupling_included": true, "bare_ionisation_energy_eV": 7.47, "bare_electron_affinity_eV": 3.38}, "film": {"formula": "TiO2", "space_group": "I4_1/amd", "lattice_lengths_A": [3.785, 3.785, 9.516], "face": "(112)", "cells_in_the_ending": 1, "outer_planes_before_relaxing": "O₂, Ti₂ at 1.0 Å, O₂ at 1.9 Å, O₂ at 2.3 Å", "on_the_relaxed_bare_face": "each element's outermost atom lies at a depth of 0.0 Å for O and 1.0 Å for Ti", "note": "The lattice lengths are the unstrained crystal's, and the bare levels the strained film's.", "hse06_gap_eV": 3.59, "r2scan_rvv10_gap_without_spin_orbit_coupling_eV": 2.48, "spin_orbit_coupling_included": false, "bare_ionisation_energy_eV": 8.69, "bare_electron_affinity_eV": 5.1}, "fit": "1 cell of TiO₂(112) on 2 of BiOF(001), with [11-1] along [110], in 27.8 Å² and 84 atoms; the film is strained by −1.5% and −3.4% in the plane and +2.7% along its normal", "values": {"valence_offset_eV": 0.11, "conduction_offset_eV": -0.38, "work_of_separation_J_per_m2": 1.3, "shortest_distance_across_A": 1.96, "interface_dipole_eV": 1.34, "alignment": "between types I and II, as the two valence edges are nearly level"}, "standard_errors": {}, "definitions": {"valence_offset_eV": "The film's valence edge less the substrate's.", "conduction_offset_eV": "The film's conduction edge less the substrate's.", "work_of_separation_J_per_m2": "The energy to part the interface into two relaxed slabs, with the film still strained.", "shortest_distance_across_A": "The shortest distance between an atom of the substrate and one of the film.", "interface_dipole_eV": "How far joining raises the film's levels against the substrate's, from where a common vacuum level puts them."}, "search": ["the learned potential PET-MAD, with D3's dispersion, relaxed 32 placings, and has a work of separation of 1.36 J/m² for this one", "BiOF ends, before relaxing and in one cell of its face, in F, Bi at 0.8 Å, O₂ at 2.1 Å", "TiO₂ ends, before relaxing and in one cell of its face, in O₂, Ti₂ at 1.0 Å, O₂ at 1.9 Å, O₂ at 2.3 Å"], "other_endings": [], "bonding": "shortest distance across 1.96 Å (Ti–F, the film's atom first); contacts within 1.17 times their covalent radii and 0.7 Å of both atoms' shortest: Ti–F 7.2 per nm² at 1.96 Å, O–Bi 7.2 per nm² at 2.50 Å", "structure": {"cell_A": [[3.729, 3.729, 0.0], [-3.729, 3.729, 0.0], [0.0, 0.0, 50.4]], "symbols": "F Bi O O Bi F F Bi O O Bi F F Bi O O Bi F F Bi O O Bi F F Bi O O Bi F F Bi O O Bi F O O Ti Ti O O O O Ti Ti O O O O Ti Ti O O O O Ti Ti O O O O Ti Ti O O O O Ti Ti O O O O Ti Ti O O O O Ti Ti O O", "substrate_atoms": 36, "positions_from_the_learned_potential_A": [[-1.73, 3.9, 7.02], [-0.1, 1.75, 7.84], [-0.02, 7.44, 9.15], [1.84, 1.85, 9.15], [-1.91, 3.67, 10.44], [0.05, 1.94, 11.31], [-1.86, 3.73, 13.19], [-0.0, 1.86, 14.04], [0.0, 0.0, 15.34], [1.86, 1.86, 15.34], [-1.86, 3.73, 16.63], [-0.0, 1.86, 17.48], [-1.82, 3.8, 19.35], [-0.04, 1.82, 20.23], [-0.01, 0.02, 21.55], [-1.85, 5.58, 21.55], [-1.89, 3.7, 22.84], [-1.18, 1.85, 24.43], [2.0, 3.9, 7.02], [-0.1, 5.47, 7.84], [-0.02, 3.71, 9.15], [1.84, 5.58, 9.15], [1.82, 3.67, 10.44], [0.05, 5.67, 11.31], [1.86, 3.73, 13.19], [-0.0, 5.59, 14.04], [-0.0, 3.73, 15.34], [1.86, 5.59, 15.34], [1.86, 3.73, 16.63], [-0.0, 5.59, 17.48], [1.95, 3.77, 19.35], [-0.04, 5.55, 20.23], [-0.0, 3.68, 21.52], [1.82, 5.59, 21.52], [1.84, 3.7, 22.84], [-0.02, 4.41, 24.43], [-0.19, 4.36, 43.38], [-1.23, 1.67, 43.38], [0.91, 5.38, 42.38], [-0.21, 2.77, 42.38], [1.17, 3.98, 41.33], [-1.62, 3.03, 41.33], [0.72, 1.56, 41.11], [-0.3, 6.31, 41.11], [1.82, 2.74, 40.04], [-2.85, 3.68, 40.04], [-1.66, 4.9, 39.03], [3.04, 3.93, 39.03], [-2.14, 2.5, 38.66], [0.64, 3.45, 38.66], [-1.02, 3.74, 37.66], [1.87, 4.57, 37.66], [-0.74, 2.11, 36.64], [0.25, 4.85, 36.65], [2.57, 3.44, 36.28], [-2.15, 4.42, 36.27], [-0.05, 0.97, 35.26], [-0.89, 5.54, 35.26], [0.22, 6.81, 34.24], [1.21, 2.09, 34.25], [-0.19, 4.41, 33.88], [-1.18, 1.66, 33.87], [0.92, 5.67, 32.87], [0.08, 2.78, 32.87], [1.19, 4.05, 31.85], [-1.55, 3.06, 31.85], [0.78, 1.64, 31.49], [-0.21, 6.36, 31.48], [1.89, 2.91, 30.47], [-2.68, 3.75, 30.47], [-1.56, 5.01, 29.46], [3.14, 4.04, 29.47], [-2.0, 2.61, 29.09], [0.74, 3.59, 29.09], [-0.89, 3.86, 28.08], [2.0, 4.7, 28.08], [-0.64, 2.24, 27.05], [0.38, 4.95, 27.05], [2.71, 3.54, 26.75], [-2.05, 4.57, 26.75], [0.13, 1.12, 25.7], [-0.74, 5.72, 25.7], [0.09, 7.01, 24.59], [1.42, 1.95, 24.59]], "relaxed_positions_A": [[-1.73, 3.9, 7.02], [-0.1, 1.75, 7.84], [-0.02, 7.44, 9.15], [1.84, 1.85, 9.15], [-1.91, 3.67, 10.44], [0.05, 1.94, 11.31], [-1.86, 3.73, 13.19], [0.0, 1.86, 14.04], [0.0, 0.0, 15.34], [1.86, 1.86, 15.34], [-1.86, 3.73, 16.63], [0.0, 1.86, 17.48], [-1.82, 3.74, 19.37], [-0.04, 1.84, 20.22], [-0.01, 0.02, 21.53], [-1.85, 5.58, 21.53], [-1.89, 3.7, 22.83], [-1.17, 1.85, 24.43], [2.0, 3.9, 7.02], [-0.1, 5.47, 7.84], [-0.02, 3.71, 9.15], [1.84, 5.58, 9.15], [1.82, 3.67, 10.44], [0.05, 5.67, 11.31], [1.86, 3.73, 13.19], [0.0, 5.59, 14.04], [0.0, 3.73, 15.34], [1.86, 5.59, 15.34], [1.86, 3.73, 16.63], [0.0, 5.59, 17.48], [1.89, 3.77, 19.37], [-0.03, 5.56, 20.22], [-0.0, 3.69, 21.51], [1.82, 5.59, 21.51], [1.84, 3.7, 22.83], [-0.01, 4.43, 24.43], [-0.2, 4.35, 43.39], [-1.24, 1.66, 43.39], [0.9, 5.37, 42.39], [-0.22, 2.76, 42.39], [1.16, 3.97, 41.33], [-1.62, 3.02, 41.34], [0.71, 1.55, 41.12], [-0.31, 6.3, 41.12], [1.81, 2.73, 40.05], [-2.86, 3.67, 40.05], [-1.67, 4.89, 39.03], [3.03, 3.92, 39.04], [-2.15, 2.49, 38.67], [0.63, 3.44, 38.67], [-1.03, 3.73, 37.67], [1.86, 4.56, 37.67], [-0.75, 2.1, 36.65], [0.24, 4.84, 36.65], [2.56, 3.43, 36.29], [-2.16, 4.41, 36.28], [-0.06, 0.97, 35.27], [-0.9, 5.53, 35.27], [0.21, 6.8, 34.25], [1.2, 2.08, 34.26], [-0.2, 4.4, 33.89], [-1.19, 1.65, 33.88], [0.91, 5.66, 32.87], [0.07, 2.77, 32.87], [1.18, 4.04, 31.86], [-1.56, 3.05, 31.86], [0.77, 1.64, 31.49], [-0.22, 6.35, 31.49], [1.88, 2.9, 30.48], [-2.69, 3.74, 30.48], [-1.57, 5.0, 29.47], [3.14, 4.02, 29.47], [-2.0, 2.6, 29.1], [0.74, 3.59, 29.1], [-0.89, 3.86, 28.09], [2.0, 4.71, 28.09], [-0.64, 2.24, 27.05], [0.38, 4.95, 27.05], [2.7, 3.54, 26.75], [-2.05, 4.56, 26.75], [0.13, 1.13, 25.7], [-0.74, 5.73, 25.7], [0.1, 7.02, 24.58], [1.43, 1.96, 24.58]], "largest_force_eV_per_A": 0.033}, "notes_on_the_results": {"warnings": ["The joined cell has rearranged, moving an atom of F in BiOF by 1.4 Å, and another search could end elsewhere.", "The crystals have begun to react or mix, and the values include that. These atoms have lost at least half of their shortest bonds to their own crystal, and are bonded to the other: 2 F of BiOF (from Bi to Ti).", "The comparison with measurements had no search of the whole zone, and took every spin–orbit shift from r²SCAN, so it doesn't test how the edges of BiOF are found here."]}, "run_times": ["structure search with the learned potential PET-MAD and D3 (84 atoms): 211 s on 16 vCPUs (AMD EPYC).", "r²SCAN+rVV10 potentials and edges of a bulk crystal in our DFT code, 2 runs (6 atoms): 4 to 7 s each on 16 vCPUs (AMD EPYC, Intel Xeon).", "HSE06 band edges of a bulk crystal in our DFT code, 2 runs (6 atoms): 6 to 8 s each on 16 vCPUs (AMD EPYC).", "r²SCAN+rVV10 relaxation of a slab in our DFT code, 3 runs (36 to 84 atoms): 34 to 146 s each on 16 vCPUs (AMD EPYC, Intel Xeon).", "r²SCAN+rVV10 single point of a slab in our DFT code, 3 runs (36 to 84 atoms): 17 to 71 s each on 16 vCPUs (AMD EPYC, Intel Xeon).", "HSE06 band edges of BiOF, at listed points and over the zone, in our DFT code (6 atoms): 12 s on 16 vCPUs (AMD EPYC).", "HSE06 band edges of BiOF over the zone, without and with spin–orbit coupling, each started from r²SCAN, in our DFT code (6 atoms): 38 s on 16 vCPUs (Intel Xeon).", "HSE06 band edges of TiO₂, at listed points and over the zone, in our DFT code (6 atoms): 12 s on 16 vCPUs (AMD EPYC)."]}